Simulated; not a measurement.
{"material": "I-42d SiO₂(001) on Cmmm CdUO₄(010)", "family": "junctions of semiconductors and insulators", "design": {"substrate": "CdUO4", "film": "SiO2 I-42d", "fit": 1}, "method": "One abrupt interface between two stoichiometric slabs in vacuum, at 0 K, with the film strained to the substrate. Indices are on the axes of each space group's standard setting. Each crystal was relaxed beforehand in r²SCAN+rVV10 in VASP. The learned potential PET-MAD ranked its faces and endings, and with D3 chose the arrangement, and but for magnetic metals and some other magnets set the film's thinning and inner displacements and each slab's far face, which DFT holds as they are. r²SCAN+rVV10 in our DFT code (PAW, 480 eV, dipole correction) relaxed up to 6 Å on each side of the interface, and the same atoms of each slab alone, for up to three pairs of endings. The values are those of the pair with the highest work of separation less the cost of its two cuts, which is the potential's less what the bare slabs gain in DFT. That pair's bare film is then compared, by its shape, with a table, made once beforehand, of the substrates that this library's calculations relaxed for the same cut of its face. Here the most like of them lies clearly above the lowest in a cell that tiles this one, of those with no more paired anions. So the film is also started from that lowest slab, strained to fit, and relaxed and run in the same way as the search's. It ends 0.85 J/m² lower, so the work of separation, the film's bare levels and the dipole are that film's. The field that carries the film's band edges to the interface in the joined cell is still fitted with the search's own film. Band edges are those of the unstrained bulk crystals in HSE06, plus any spin–orbit shift, lined up by the atoms' potentials in each slab's middle, and followed to the interface along any field there. The spin–orbit shifts of CdUO₄ are from r²SCAN in VASP.", "check_against_measurements": {"summary": "The valence offsets were compared with published measurements on 103 pairs, whatever face was measured, and the conduction offsets on 40, many of them derived from measured gaps. They were 0.91 and 0.93 eV off (root mean square). Half of the valence offsets were within 0.38 eV, but 19 missed by over 1 eV, and the worst by 3.9 eV. Sorted afterwards, those with a face that is said to be made neutral by a partly filled plane, or with a warning of a field, did no better than predicting no change, and those with a gap of over 6 eV were about 1.2 eV off. The work and the dipole are unchecked. About a fifth of the library was added after this comparison: most of its magnets, ordered alloys and semimetals, every crystal of over 24 atoms, and those with Pr, Nd or a noble gas.", "properties": {"valence offset": {"bar": "missed, with a mean error in a change of 0.92 eV, against a bar of 0.35 and 1.76 for predicting no change", "least_change_taken_as_resolved": "0.95 eV"}, "conduction offset": {"bar": "missed, with a mean error in a change of 0.70 eV, against a bar of 0.35 and 1.42 for predicting no change", "least_change_taken_as_resolved": "0.95 eV"}}}, "known_limit": "Our DFT code often warns that a k-mesh, which is shifted off Γ, lacks the crystal's symmetry. For 107 bulk crystals with that warning, the HSE06 gaps were within 0.1 eV of VASP's. Its effect on the slabs is untested.", "warnings": ["Nothing tests how far the two crystals would react in time, or whether this interface could be grown. Other faces, endings or oxygen contents can give very different values."], "caution": "Some of these results are doubtful; see the notes after them.", "substrate": {"formula": "CdUO4", "space_group": "Cmmm", "lattice_lengths_A": [6.855, 7.036, 3.521], "face": "(010)", "cells_in_the_ending": 1, "outer_planes_before_relaxing": "O, CdUO₂ at 1.3 Å, O at 2.5 Å", "on_the_relaxed_bare_face": "each element's outermost atom lies at a depth of 0.0 Å for O, 1.2 Å for U and 1.3 Å for Cd", "hse06_gap_eV": 3.5, "r2scan_rvv10_gap_without_spin_orbit_coupling_eV": 2.2, "spin_orbit_coupling_included": true, "bare_ionisation_energy_eV": 7.69, "bare_electron_affinity_eV": 4.19}, "film": {"formula": "SiO2", "space_group": "I-42d", "lattice_lengths_A": [4.886, 4.886, 7.298], "face": "(001)", "cells_in_the_ending": 1, "outer_planes_before_relaxing": "O, Si at 0.9 Å, O₂ at 1.8 Å, Si at 2.7 Å (the cut goes through a plane of O₂, and leaves it partly filled, with O)", "on_the_relaxed_bare_face": "each element's outermost atom lies at a depth of 0.0 Å for O and 1.0 Å for Si", "note": "The lattice lengths are the unstrained crystal's, and the bare levels the strained film's.", "hse06_gap_eV": 7.83, "r2scan_rvv10_gap_without_spin_orbit_coupling_eV": 6.53, "spin_orbit_coupling_included": false, "bare_ionisation_energy_eV": null, "bare_electron_affinity_eV": null}, "fit": "2 cells of SiO₂(001) on 2 of CdUO₄(010), with [110] along [100], in 48.3 Å² and 132 atoms; the film is strained by +1.9% and −0.8% in the plane and −0.4% along its normal", "values": {"valence_offset_eV": -1.46, "conduction_offset_eV": 2.87, "work_of_separation_J_per_m2": 1.08, "shortest_distance_across_A": 1.63, "interface_dipole_eV": null, "alignment": "straddling (type I), with the lower conduction edge in CdUO₄ and the higher valence edge in CdUO₄"}, "standard_errors": {}, "definitions": {"valence_offset_eV": "The film's valence edge less the substrate's.", "conduction_offset_eV": "The film's conduction edge less the substrate's.", "work_of_separation_J_per_m2": "The energy to part the interface into two relaxed slabs, with the film still strained.", "shortest_distance_across_A": "The shortest distance between an atom of the substrate and one of the film.", "interface_dipole_eV": "How far joining raises the film's levels against the substrate's, from where a common vacuum level puts them."}, "search": ["the learned potential PET-MAD, with D3's dispersion, relaxed 32 placings, and has a work of separation of 1.92 J/m² for this one, against its own bare slabs", "CdUO₄ ends, before relaxing and in one cell of its face, in O, CdUO₂ at 1.3 Å, O at 2.5 Å", "SiO₂ ends, before relaxing and in one cell of its face, in O, Si at 0.9 Å, O₂ at 1.8 Å, Si at 2.7 Å (the cut goes through a plane of O₂, and leaves it partly filled, with O)"], "other_endings": [], "bonding": "shortest distance across 1.63 Å (Si–O, the film's atom first); contacts within 1.17 times their covalent radii and 0.7 Å of both atoms' shortest: Si–O 2.1 per nm² at 1.63 Å, O–Cd 4.1 per nm² at 2.24–2.37 Å", "structure": {"cell_A": [[0.0, 6.855, 0.0], [-7.041, 0.0, 0.0], [0.0, 0.0, 51.84]], "symbols": "O Cd U O O O O Cd U O O O O Cd U O O O O Cd U O O O O Cd U O O O O Cd U O O O O Cd U O O O O Cd U O O O O Cd U O O O O Cd U O O O O Cd U O O O O Cd U O O O O Si O O Si O O Si O O Si O O Si O O Si O O Si O O Si O O Si O O Si O O Si O O Si O O Si O O Si O O Si O O Si O O Si O O Si O O Si O O Si O", "substrate_atoms": 72, "positions_from_the_learned_potential_A": [[-3.51, 6.85, 6.74], [-3.52, 3.42, 8.07], [-1.76, 6.85, 7.93], [-1.76, 1.99, 7.89], [-1.76, 4.85, 7.9], [-3.53, 6.85, 9.26], [-3.52, 3.42, 10.27], [-3.52, 6.85, 11.52], [-1.76, 3.42, 11.56], [-1.76, 5.36, 11.56], [-1.76, 1.48, 11.56], [-3.52, 3.43, 12.82], [-3.52, 0.0, 13.81], [-3.52, 3.43, 15.07], [-1.76, 0.0, 15.07], [-1.76, 1.95, 15.07], [-1.76, 4.91, 15.07], [-3.52, 0.0, 16.33], [-3.52, 3.43, 17.33], [-3.52, 0.0, 18.59], [-1.76, 3.43, 18.59], [-1.76, 5.38, 18.59], [-1.76, 1.48, 18.59], [-3.52, 3.43, 19.85], [-3.52, 0.0, 20.85], [-3.54, 3.44, 22.03], [-1.76, 0.01, 22.18], [-1.75, 1.95, 22.1], [-1.75, 4.92, 22.2], [-3.55, 6.84, 23.43], [-3.68, 3.51, 24.2], [-3.51, 0.03, 25.73], [-1.79, 3.44, 25.27], [-1.74, 5.32, 25.34], [-1.76, 1.59, 25.01], [-3.43, 3.38, 26.7], [-7.03, 6.85, 6.74], [-7.04, 3.42, 8.07], [-5.28, 6.85, 7.93], [-5.28, 1.99, 7.89], [-5.28, 4.85, 7.9], [-0.0, 6.85, 9.26], [-0.0, 3.42, 10.27], [-0.0, 6.85, 11.52], [-5.28, 3.42, 11.56], [-5.28, 5.36, 11.56], [-5.28, 1.48, 11.56], [0.0, 3.43, 12.82], [0.0, 0.0, 13.81], [0.0, 3.43, 15.07], [-5.28, 0.0, 15.07], [-5.28, 1.95, 15.07], [-5.28, 4.91, 15.07], [0.0, 0.0, 16.33], [0.0, 3.43, 17.33], [0.0, 0.0, 18.59], [-5.28, 3.43, 18.59], [-5.28, 5.38, 18.59], [-5.28, 1.48, 18.59], [0.0, 3.43, 19.85], [0.0, 0.0, 20.85], [-7.01, 3.43, 22.07], [-5.29, 0.0, 22.11], [-5.29, 1.94, 22.07], [-5.29, 4.92, 22.04], [-7.01, 6.85, 23.43], [-6.85, 3.49, 24.32], [-0.1, 0.05, 25.75], [-5.23, 3.43, 25.69], [-5.31, 5.4, 25.86], [-5.3, 1.46, 25.72], [-0.13, 3.29, 26.92], [-6.12, 0.73, 45.1], [-4.95, 1.23, 44.29], [-3.6, 0.43, 43.97], [-1.37, 6.01, 43.41], [-2.52, 0.12, 42.81], [-5.43, 4.93, 42.26], [-6.73, 2.74, 41.59], [-1.02, 2.03, 41.02], [-0.67, 0.77, 40.09], [-5.32, 6.57, 40.16], [-6.49, 0.22, 39.19], [-5.97, 1.45, 38.27], [-7.0, 5.85, 38.27], [-4.73, 1.94, 37.37], [-4.21, 0.71, 36.46], [-1.72, 6.59, 36.46], [-2.97, 0.22, 35.56], [-5.97, 4.88, 34.64], [-7.0, 2.42, 34.64], [-1.21, 1.94, 33.74], [-0.59, 0.81, 32.77], [-5.21, 6.61, 32.85], [-6.5, 0.04, 31.92], [-5.95, 0.81, 30.6], [-0.15, 5.5, 31.46], [-4.88, 1.78, 29.9], [-3.89, 1.1, 28.8], [-1.82, 0.01, 29.95], [-2.26, 0.91, 28.69], [-1.44, 2.29, 28.98], [-2.6, 4.16, 45.1], [-1.43, 4.66, 44.29], [-0.08, 3.86, 43.97], [-4.89, 2.58, 43.41], [-6.05, 3.54, 42.81], [-1.91, 1.5, 42.26], [-3.21, 6.17, 41.59], [-4.54, 5.46, 41.02], [-4.19, 4.19, 40.09], [-1.8, 3.14, 40.16], [-2.97, 3.65, 39.19], [-2.45, 4.88, 38.27], [-3.48, 2.42, 38.27], [-1.21, 5.36, 37.37], [-0.69, 4.14, 36.46], [-5.24, 3.16, 36.46], [-6.49, 3.65, 35.56], [-2.45, 1.45, 34.64], [-3.48, 5.85, 34.64], [-4.73, 5.36, 33.74], [-4.26, 4.13, 32.84], [-1.85, 3.05, 32.76], [-3.13, 3.5, 31.88], [-2.58, 4.58, 30.82], [-3.9, 2.35, 31.05], [-1.3, 5.4, 30.33], [-0.61, 4.74, 29.02], [-5.8, 2.87, 29.1], [-0.24, 3.26, 28.54], [-1.91, 0.29, 27.26]], "relaxed_positions_A": [[-3.51, 6.85, 6.74], [-3.52, 3.42, 8.07], [-1.76, 6.85, 7.93], [-1.76, 1.99, 7.89], [-1.76, 4.85, 7.9], [-3.53, 6.85, 9.26], [-3.52, 3.42, 10.27], [-3.52, 6.85, 11.52], [-1.76, 3.42, 11.56], [-1.76, 5.36, 11.56], [-1.76, 1.48, 11.56], [-3.52, 3.43, 12.82], [-3.52, 0.0, 13.81], [-3.52, 3.43, 15.07], [-1.76, 0.0, 15.07], [-1.76, 1.95, 15.07], [-1.76, 4.91, 15.07], [-3.52, 0.0, 16.33], [-3.52, 3.43, 17.33], [-3.52, 0.0, 18.59], [-1.76, 3.43, 18.59], [-1.76, 5.38, 18.59], [-1.76, 1.48, 18.59], [-3.52, 3.43, 19.85], [-3.52, 0.0, 20.85], [-3.55, 3.43, 22.03], [-1.76, 0.01, 22.18], [-1.75, 1.96, 22.1], [-1.75, 4.9, 22.21], [-3.55, 6.85, 23.4], [-3.7, 3.52, 24.21], [-3.51, 0.03, 25.73], [-1.79, 3.46, 25.23], [-1.74, 5.35, 25.29], [-1.76, 1.6, 24.99], [-3.38, 3.39, 26.67], [-7.03, 6.85, 6.74], [-7.04, 3.42, 8.07], [-5.28, 6.85, 7.93], [-5.28, 1.99, 7.89], [-5.28, 4.85, 7.9], [-0.0, 6.85, 9.26], [-0.0, 3.42, 10.27], [-0.0, 6.85, 11.52], [-5.28, 3.42, 11.56], [-5.28, 5.36, 11.56], [-5.28, 1.48, 11.56], [0.0, 3.43, 12.82], [0.0, 0.0, 13.81], [0.0, 3.43, 15.07], [-5.28, 0.0, 15.07], [-5.28, 1.95, 15.07], [-5.28, 4.91, 15.07], [0.0, 0.0, 16.33], [0.0, 3.43, 17.33], [0.0, 0.0, 18.59], [-5.28, 3.43, 18.59], [-5.28, 5.38, 18.59], [-5.28, 1.48, 18.59], [0.0, 3.43, 19.85], [0.0, 0.0, 20.85], [-7.01, 3.43, 22.07], [-5.28, 0.0, 22.09], [-5.29, 1.94, 22.05], [-5.29, 4.92, 22.02], [-7.02, 6.85, 23.4], [-6.83, 3.5, 24.33], [-0.1, 0.06, 25.74], [-5.22, 3.44, 25.7], [-5.31, 5.41, 25.88], [-5.3, 1.47, 25.73], [-0.15, 3.3, 26.91], [-6.12, 0.73, 45.09], [-4.95, 1.23, 44.27], [-3.61, 0.43, 43.95], [-1.38, 6.01, 43.4], [-2.53, 0.12, 42.79], [-5.44, 4.93, 42.25], [-6.74, 2.74, 41.57], [-1.03, 2.04, 41.01], [-0.68, 0.77, 40.07], [-5.32, 6.57, 40.15], [-6.49, 0.22, 39.18], [-5.98, 1.45, 38.26], [-7.01, 5.85, 38.26], [-4.73, 1.94, 37.36], [-4.22, 0.71, 36.44], [-1.73, 6.59, 36.44], [-2.97, 0.22, 35.54], [-5.98, 4.88, 34.63], [-7.01, 2.43, 34.63], [-1.21, 1.94, 33.73], [-0.59, 0.81, 32.76], [-5.21, 6.61, 32.83], [-6.51, 0.04, 31.91], [-5.96, 0.79, 30.58], [-0.16, 5.5, 31.46], [-4.89, 1.78, 29.89], [-3.9, 1.11, 28.8], [-1.83, 0.01, 29.96], [-2.26, 0.91, 28.69], [-1.45, 2.29, 28.98], [-2.6, 4.16, 45.09], [-1.43, 4.66, 44.27], [-0.09, 3.86, 43.95], [-4.9, 2.58, 43.4], [-6.05, 3.55, 42.79], [-1.91, 1.5, 42.25], [-3.22, 6.17, 41.57], [-4.55, 5.46, 41.01], [-4.2, 4.2, 40.07], [-1.8, 3.15, 40.15], [-2.97, 3.65, 39.18], [-2.46, 4.88, 38.26], [-3.49, 2.43, 38.26], [-1.21, 5.37, 37.36], [-0.7, 4.14, 36.44], [-5.25, 3.16, 36.44], [-6.49, 3.65, 35.54], [-2.46, 1.45, 34.63], [-3.49, 5.85, 34.63], [-4.73, 5.37, 33.73], [-4.26, 4.13, 32.83], [-1.86, 3.05, 32.74], [-3.14, 3.5, 31.87], [-2.59, 4.57, 30.81], [-3.92, 2.35, 31.05], [-1.31, 5.4, 30.32], [-0.62, 4.74, 29.02], [-5.81, 2.86, 29.08], [-0.25, 3.26, 28.53], [-1.9, 0.28, 27.27]], "largest_force_eV_per_A": 0.044}, "notes_on_the_results": {"warnings": ["The slab of SiO₂ carries a field, by which its levels are put 0.19 eV higher at the interface than in its middle. The values are less sure for that.", "SiO₂'s bare levels, and so the dipole, are those of its partly filled plane, and may be far from a real surface's. So may the line-up, where the crystals hardly bond.", "The joined cell has rearranged, moving an atom of O in SiO₂ by 2.2 Å, and another search could end elsewhere.", "Alone, the slab of SiO₂ has rearranged, moving an atom of O by 2.8 Å. Its bare levels are that slab's, and the work is measured against it.", "The joined cell is the search's own, and wasn't started again from the lower bare film, so it may not be the lowest. A lower one would have a higher work, and could have another line-up and dipole.", "The comparison with measurements had each search's own bare slabs and joined cell, so it doesn't test a work that is found this way."], "why_null": "Values of bare_ionisation_energy_eV, bare_electron_affinity_eV and interface_dipole_eV that aren't known to be sound are left out."}, "run_times": ["structure search with the learned potential PET-MAD and D3 (132 atoms): 504 s on 16 vCPUs (AMD EPYC).", "r²SCAN+rVV10 potentials and edges of a bulk crystal in our DFT code (6 atoms): 13 s on 16 vCPUs (Intel Xeon).", "HSE06 band edges of a bulk crystal in our DFT code (6 atoms): 31 s on 16 vCPUs (AMD EPYC).", "r²SCAN+rVV10 potentials and edges of a bulk crystal in our DFT code (6 atoms): 6 s on 16 vCPUs (AMD EPYC).", "HSE06 band edges of a bulk crystal in our DFT code (6 atoms): 8 s on 16 vCPUs (AMD EPYC).", "r²SCAN+rVV10 relaxation of a slab in our DFT code, 2 runs (72 to 132 atoms): 177 to 1,793 s each on 16 vCPUs (AMD EPYC, Intel Xeon).", "r²SCAN+rVV10 single point of a slab in our DFT code, 2 runs (72 to 132 atoms): 439 to 587 s each on 16 vCPUs (AMD EPYC, Intel Xeon).", "r²SCAN+rVV10 relaxation of a slab in our DFT code (60 atoms): 94 s on 16 vCPUs (Intel Xeon).", "r²SCAN+rVV10 single point of a slab in our DFT code (60 atoms): 36 s on 16 vCPUs (Intel Xeon).", "r²SCAN+rVV10 relaxation of the film that starts from the table's slab in our DFT code (60 atoms): 87 s on 16 vCPUs (Intel Xeon).", "r²SCAN+rVV10 single point of the film that starts from the table's slab in our DFT code (60 atoms): 115 s on 16 vCPUs (Intel Xeon).", "HSE06 band edges of CdUO₄, at listed points and over the zone, in our DFT code (6 atoms): 13 s on 16 vCPUs (Intel Xeon).", "HSE06 band edges of SiO₂, at listed points and over the zone, in our DFT code (6 atoms): 9 s on 16 vCPUs (AMD EPYC)."]}